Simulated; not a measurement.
{"material": "amorphous Si₅₀Y₃₅Al₁₅ oxynitride with 9% N", "family": "silicate, aluminate and oxynitride glasses", "design": {"Al": 15, "Mg": 0, "Sr": 0, "La": 0, "Y": 35, "Sc": 0, "Ta": 0, "Ti": 0, "nitrogen": 9}, "nominal_atomic_percent": {"Si": 18.69, "Y": 13.09, "Al": 5.61, "O": 56.98, "N": 5.63}, "method": "One small cell of this glass, which a learned potential quenched from the melt. r²SCAN in the DFT code relaxed the atoms without spin, in a cell whose volume the potential had set, and HSE06 was run on the result. A gap lies between a cell's highest filled and lowest empty levels at Γ, so tail and defect states count. The formation energy is from the elements' crystals and O₂ and N₂ molecules, with no correction. The quench is many orders of magnitude faster than any real melt's, and the glass has no hydrogen or pores, so a deposited film may be denser or lighter. This composition may crystallise, unmix or lose nitrogen when it is really melted.", "check_against_measurements": "None of these values has been checked against measurements.", "atoms_in_the_cell": {"Al": 4, "N": 4, "O": 45, "Si": 15, "Y": 10}, "shows_crystalline_order": false, "formation_energy_ev_per_atom": -3.076, "r2scan_gap_ev": 3.985, "hse06_gap_ev": 4.905, "relaxation": {"converged": true, "steps": 8, "energy_change_ev": -0.112, "largest_force_left_ev_per_angstrom": 0.035}, "structure_from_the_learned_potential": {"cubic_cell_side_angstrom": 10.123, "positions_angstrom": {"Al": [[5.239, 10.053, 8.384], [9.031, 1.368, 2.007], [6.47, 9.64, 1.26], [3.88, 7.423, 6.049]], "N": [[2.351, 1.494, 5.78], [1.156, 7.583, 2.627], [5.193, 3.172, 0.353], [7.127, 2.855, 5.536]], "O": [[9.09, 8.762, 8.4], [3.596, 6.404, 4.601], [5.825, 0.808, 6.928], [4.933, 5.818, 9.098], [3.784, 8.479, 0.641], [1.894, 2.519, 9.547], [8.692, 2.448, 3.418], [5.343, 6.427, 6.506], [9.118, 6.465, 9.92], [9.866, 1.108, 9.06], [0.886, 9.451, 4.674], [9.862, 6.8, 4.798], [2.753, 9.618, 2.831], [5.902, 8.368, 2.691], [4.941, 3.361, 6.818], [9.975, 2.74, 5.672], [3.812, 5.468, 1.316], [9.854, 5.196, 2.587], [5.492, 3.303, 3.123], [3.135, 2.427, 1.949], [0.885, 9.685, 7.076], [8.453, 0.558, 5.282], [0.109, 6.079, 7.598], [5.201, 0.849, 2.039], [5.044, 8.316, 8.162], [6.568, 5.398, 0.978], [9.699, 3.887, 9.104], [1.769, 3.883, 4.185], [0.305, 0.199, 2.176], [7.692, 0.205, 2.357], [6.962, 2.693, 8.389], [1.371, 9.123, 9.624], [3.704, 0.599, 8.81], [1.427, 5.545, 9.962], [0.104, 2.596, 1.206], [7.275, 8.445, 0.232], [7.304, 6.959, 8.149], [7.767, 2.411, 0.879], [7.186, 8.388, 4.859], [1.913, 3.855, 6.731], [3.344, 9.087, 5.754], [2.706, 6.891, 7.212], [6.696, 5.891, 3.803], [6.225, 0.607, 9.786], [8.47, 7.428, 2.715]], "Si": [[1.472, 2.885, 5.446], [4.752, 2.453, 1.943], [5.713, 6.83, 8.033], [2.002, 10.003, 5.803], [8.596, 2.187, 5.048], [5.131, 4.971, 0.444], [0.293, 9.743, 8.63], [6.291, 2.411, 6.913], [8.195, 7.659, 9.342], [1.176, 9.245, 3.021], [0.041, 5.479, 9.079], [0.288, 2.546, 9.699], [9.915, 6.737, 3.129], [7.046, 7.457, 3.508], [6.582, 2.255, 9.909]], "Y": [[5.304, 4.634, 4.957], [9.135, 8.641, 5.912], [6.489, 0.333, 4.173], [2.8, 0.392, 0.743], [1.714, 4.151, 1.89], [1.408, 5.766, 5.873], [3.2, 2.434, 7.786], [3.614, 7.534, 2.574], [7.801, 4.335, 2.318], [2.753, 7.238, 9.363]]}}, "structure_relaxed_by_dft": {"cubic_cell_side_angstrom": 10.123, "positions_angstrom": {"Al": [[5.279, 10.07, 8.371], [9.048, 1.375, 2.016], [6.472, 9.66, 1.245], [3.869, 7.415, 6.08]], "N": [[2.39, 1.488, 5.81], [1.156, 7.577, 2.636], [5.173, 3.18, 0.332], [7.17, 2.847, 5.515]], "O": [[9.082, 8.734, 8.397], [3.579, 6.391, 4.636], [5.873, 0.837, 6.928], [4.888, 5.837, 9.109], [3.798, 8.461, 0.627], [1.877, 2.456, 9.509], [8.713, 2.464, 3.409], [5.333, 6.426, 6.525], [9.13, 6.451, 9.935], [9.842, 1.08, 9.036], [0.911, 9.448, 4.678], [9.833, 6.849, 4.806], [2.759, 9.608, 2.818], [5.896, 8.409, 2.688], [4.987, 3.38, 6.798], [10.024, 2.722, 5.67], [3.781, 5.448, 1.322], [9.828, 5.204, 2.623], [5.464, 3.33, 3.103], [3.122, 2.426, 1.93], [0.895, 9.659, 7.078], [8.486, 0.562, 5.228], [0.126, 6.052, 7.628], [5.196, 0.871, 2.006], [5.079, 8.336, 8.15], [6.527, 5.417, 0.996], [9.69, 3.847, 9.069], [1.782, 3.855, 4.157], [0.301, 0.191, 2.209], [7.702, 0.216, 2.34], [6.973, 2.731, 8.399], [1.361, 9.117, 9.623], [3.751, 0.607, 8.808], [1.394, 5.473, 9.995], [0.112, 2.563, 1.177], [7.277, 8.431, 0.244], [7.294, 6.893, 8.197], [7.735, 2.46, 0.908], [7.175, 8.41, 4.857], [1.973, 3.869, 6.691], [3.35, 9.065, 5.756], [2.695, 6.899, 7.243], [6.614, 5.938, 3.803], [6.274, 0.621, 9.779], [8.444, 7.426, 2.714]], "Si": [[1.522, 2.878, 5.441], [4.734, 2.468, 1.924], [5.698, 6.835, 8.051], [2.023, 10.0, 5.813], [8.648, 2.197, 5.03], [5.106, 4.973, 0.444], [0.285, 9.722, 8.618], [6.337, 2.439, 6.909], [8.186, 7.631, 9.357], [1.19, 9.238, 3.021], [0.022, 5.435, 9.099], [0.28, 2.512, 9.668], [9.896, 6.754, 3.13], [7.026, 7.484, 3.503], [6.583, 2.28, 9.909]], "Y": [[5.215, 4.666, 4.955], [9.147, 8.664, 5.89], [6.506, 0.366, 4.166], [2.814, 0.373, 0.718], [1.701, 4.131, 1.895], [1.389, 5.778, 5.899], [3.242, 2.455, 7.802], [3.632, 7.55, 2.576], [7.739, 4.341, 2.363], [2.692, 7.203, 9.395]]}}, "run_times": ["a learned potential's quench at 7 K/ps in LAMMPS, 4 melts to a run, 4 runs (396 to 401 atoms): 3,688 to 3,848 s each on 4 vCPUs (AMD EPYC).", "a learned potential's quench of 6 small cells in LAMMPS (78 atoms): 230 s on 4 vCPUs (AMD EPYC).", "r²SCAN relaxation, 6 runs (78 to 83 atoms): 21 to 79 s each on 16 vCPUs (AMD EPYC, Intel Xeon).", "r²SCAN single point, 6 runs (78 to 83 atoms): 7 to 13 s each on 16 vCPUs (AMD EPYC, Intel Xeon).", "HSE06 single point, 6 runs (78 to 83 atoms): 13 to 23 s each on 16 vCPUs (AMD EPYC, Intel Xeon)."]}